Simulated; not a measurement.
{"formula": "BaYInO4", "space_group": "P2_1/c", "property": "phonon spectrum", "method": {"name": "harmonic phonons by finite displacements in r²SCAN", "program": "The DFT code for the forces and phonopy 4.13 for the interpolation, with our own scripts for the force constants and sums", "known_error": "In our tests of r²SCAN on insulators without moments, the highest optical frequency at Γ, without any longitudinal shift, was typically 1.3% from the measured one (91 crystals) and the entropy at 298 K 1.2% (62), with nine in ten within about 6 and 4%, but one soft polar mode was 30% too low."}, "notes": ["The force constants are from frozen waves at 8 distinct wavevectors, on a superlattice that is at least 11 Å across.", "The LO–TO splitting is from Born charges and ε∞ found by perturbation theory with r²SCAN.", "The sums over the modes are given whether or not the crystal survives to each temperature, and leave out anharmonicity and thermal expansion.", "An instability between the calculated wavevectors could be missed, as could a weak one to a uniform strain.", "The Debye temperature is that of a Debye spectrum with the same mean frequency, and can lie far from the usual one, which rests on the sound waves.", "The dispersion's lines are in the reciprocal axes of the conventional cell, and run from Γ up to the wave that doubles the primitive cell. A point with * is interpolated, which is least sure for the lowest branches, and can make a real mode imaginary. At ζ = 0 the longitudinal modes have their shift for that direction.", "Wavevectors q are in the reciprocal axes of the conventional cell.", "The remaining notes are on the crystal's structure and ground state.", "The gap in r²SCAN is typically 20 to 30% too narrow, by our tests."], "structure": {"cell": {"a": 8.974, "b": 5.966, "c": 8.287, "beta": 104.37}, "sites": [["Ba", "4e", 0.1497, 0.2481, 0.0376], ["Y", "4e", 0.4596, 0.744, 0.5991], ["In", "4e", 0.1747, 0.7389, 0.2951], ["O", "4e", 0.0168, 0.0113, 0.2316], ["O", "4e", 0.1991, 0.6876, 0.0521], ["O", "4e", 0.3438, 0.0274, 0.8952], ["O", "4e", 0.4109, 0.567, 0.8298]], "relaxed_in": "r²SCAN", "starting_structure": "a guess, made by putting other elements into another crystal's structure, and relaxing or resizing it with learned potentials"}, "values": {"has_imaginary_modes": false, "highest_frequency_cm-1": 661, "optical_frequencies_at_gamma_cm-1": [66, 69, 79, 82, 84, 88, 90, 91, 93, 105, 105, 109, 116, 122, 123, 129, 140, 142, 145, 150, 151, 157, 166, 167, 168, 177, 178, 192, 194, 201, 206, 209, 209, 214, 216, 223, 233, 239, 240, 247, 249, 250, 259, 267, 268, 272, 277, 285, 286, 294, 294, 307, 307, 310, 326, 338, 344, 349, 351, 355, 386, 388, 395, 398, 412, 417, 432, 442, 466, 487, 487, 505, 537, 559, 559, 562, 592, 592, 635, 638, 660], "frequencies_at_zone_boundary_cm-1": {"q = (1/2, 0, 0)": [42, 54, 56, 65, 71, 76, 78, 82, 83, 89, 92, 96, 102, 103, 109, 118, 121, 122, 126, 131, 146, 147, 151, 152, 159, 163, 165, 168, 171, 177, 189, 191, 197, 209, 209, 220, 224, 226, 233, 234, 235, 239, 242, 247, 254, 255, 257, 259, 264, 275, 291, 292, 303, 306, 306, 320, 320, 335, 339, 346, 348, 353, 378, 394, 398, 402, 408, 422, 423, 442, 447, 478, 488, 494, 504, 552, 554, 560, 591, 592, 627, 631, 635, 661], "q = (0, 0, 1/2)": [53, 53, 57, 57, 79, 79, 82, 82, 90, 90, 101, 101, 105, 105, 109, 109, 116, 116, 123, 123, 134, 134, 144, 144, 167, 167, 173, 173, 183, 183, 200, 200, 212, 212, 220, 220, 221, 221, 226, 226, 238, 238, 239, 239, 252, 252, 258, 258, 275, 275, 285, 285, 304, 304, 316, 316, 326, 326, 340, 340, 367, 367, 377, 377, 398, 398, 414, 414, 435, 435, 458, 458, 491, 491, 533, 533, 550, 550, 561, 561, 642, 642, 658, 658], "q = (1/2, 0, 1/2)": [54, 54, 58, 58, 72, 72, 76, 76, 81, 81, 93, 93, 101, 101, 114, 114, 118, 118, 134, 134, 152, 152, 155, 155, 161, 161, 174, 174, 179, 179, 193, 193, 206, 206, 216, 216, 225, 225, 229, 229, 236, 236, 238, 238, 252, 252, 254, 254, 271, 271, 276, 276, 293, 293, 326, 326, 329, 329, 350, 350, 354, 354, 373, 373, 402, 402, 428, 428, 432, 432, 450, 450, 498, 498, 528, 528, 553, 553, 562, 562, 646, 646, 657, 657], "q = (0, 1/2, 0)": [60, 60, 64, 64, 77, 77, 82, 82, 89, 89, 92, 92, 96, 96, 112, 112, 122, 122, 135, 135, 138, 138, 155, 155, 164, 164, 172, 172, 186, 186, 190, 190, 197, 197, 217, 217, 225, 225, 232, 232, 242, 242, 250, 250, 263, 263, 270, 270, 275, 275, 286, 286, 296, 296, 311, 311, 327, 327, 338, 338, 346, 346, 378, 378, 400, 400, 413, 413, 436, 436, 492, 492, 506, 506, 535, 535, 544, 544, 592, 592, 617, 617, 651, 651], "q = (1/2, 1/2, 0)": [62, 62, 68, 68, 77, 77, 84, 84, 85, 85, 97, 97, 103, 103, 107, 107, 110, 110, 135, 135, 144, 144, 151, 151, 155, 155, 180, 180, 189, 189, 191, 191, 210, 210, 218, 218, 228, 228, 231, 231, 236, 236, 245, 245, 255, 255, 263, 263, 279, 279, 288, 288, 300, 300, 304, 304, 320, 320, 335, 335, 355, 355, 370, 370, 404, 404, 419, 419, 447, 447, 480, 480, 507, 507, 537, 537, 558, 558, 592, 592, 605, 605, 651, 651], "q = (0, 1/2, 1/2)": [63, 63, 66, 66, 73, 73, 74, 74, 90, 90, 90, 90, 107, 107, 115, 115, 116, 116, 122, 122, 144, 144, 150, 150, 176, 176, 176, 176, 195, 195, 198, 198, 207, 207, 218, 218, 219, 219, 227, 227, 246, 246, 248, 248, 259, 259, 267, 267, 272, 272, 275, 275, 297, 297, 313, 313, 324, 324, 331, 331, 361, 361, 370, 370, 400, 400, 417, 417, 453, 453, 481, 481, 516, 516, 523, 523, 538, 538, 561, 561, 644, 644, 651, 651], "q = (1/2, 1/2, 1/2)": [64, 64, 72, 72, 75, 75, 77, 77, 84, 84, 85, 85, 103, 103, 110, 110, 119, 119, 120, 120, 146, 146, 155, 155, 178, 178, 178, 178, 194, 194, 202, 202, 209, 209, 215, 215, 226, 226, 227, 227, 239, 239, 243, 243, 261, 261, 264, 264, 271, 271, 277, 277, 295, 295, 302, 302, 326, 326, 330, 330, 358, 358, 365, 365, 411, 411, 422, 422, 452, 452, 480, 480, 516, 516, 526, 526, 544, 544, 557, 557, 644, 644, 648, 648]}, "dispersion_cm-1": {"(ζ, 0, 0)": {"ζ = 0": [0, 0, 0, 66, 69, 79, 82, 88, 88, 90, 91, 93, 105, 109, 112, 115, 122, 123, 129, 140, 142, 145, 151, 152, 157, 167, 167, 168, 177, 178, 192, 194, 206, 209, 209, 209, 214, 219, 223, 233, 239, 241, 247, 250, 251, 259, 267, 267, 272, 277, 285, 286, 295, 307, 307, 310, 319, 338, 344, 349, 351, 351, 386, 388, 395, 398, 412, 417, 418, 442, 466, 479, 487, 487, 505, 537, 559, 562, 591, 592, 623, 635, 638, 660], "ζ = 1/4*": [24, 32, 52, 65, 69, 76, 78, 82, 85, 89, 92, 93, 100, 106, 113, 114, 122, 126, 130, 143, 144, 146, 148, 154, 157, 158, 168, 171, 173, 177, 191, 194, 200, 201, 209, 217, 221, 228, 228, 235, 235, 238, 245, 249, 252, 255, 261, 262, 267, 279, 284, 291, 303, 305, 307, 313, 320, 338, 342, 347, 348, 352, 384, 390, 392, 402, 410, 420, 421, 442, 457, 478, 489, 491, 503, 544, 558, 561, 591, 592, 624, 633, 637, 660], "ζ = 1/2": [42, 54, 56, 65, 71, 76, 78, 82, 83, 89, 92, 96, 102, 103, 109, 118, 121, 122, 126, 131, 146, 147, 151, 152, 159, 163, 165, 168, 171, 177, 189, 191, 197, 209, 209, 220, 224, 226, 233, 234, 235, 239, 242, 247, 254, 255, 257, 259, 264, 275, 291, 292, 303, 306, 306, 320, 320, 335, 339, 346, 348, 353, 378, 394, 398, 402, 408, 422, 423, 442, 447, 478, 488, 494, 504, 552, 554, 560, 591, 592, 627, 631, 635, 661]}, "(0, ζ, 0)": {"ζ = 0": [0, 0, 0, 66, 69, 79, 82, 84, 88, 90, 93, 93, 105, 105, 109, 115, 122, 124, 129, 142, 143, 145, 150, 151, 162, 166, 167, 170, 177, 178, 192, 194, 201, 206, 209, 214, 216, 222, 223, 233, 239, 240, 247, 249, 250, 259, 267, 268, 276, 277, 286, 294, 295, 299, 307, 310, 326, 338, 344, 349, 349, 355, 370, 386, 395, 398, 404, 417, 432, 442, 450, 466, 487, 505, 511, 559, 559, 562, 592, 592, 606, 635, 640, 660], "ζ = 1/4*": [35, 38, 69, 73, 74, 77, 78, 83, 86, 88, 91, 100, 101, 104, 106, 111, 120, 121, 131, 138, 138, 147, 148, 154, 156, 161, 166, 173, 179, 187, 192, 193, 199, 206, 214, 217, 218, 225, 227, 235, 238, 241, 250, 252, 252, 256, 264, 271, 272, 281, 286, 294, 297, 299, 306, 318, 327, 327, 336, 341, 348, 360, 373, 384, 384, 402, 412, 412, 436, 439, 476, 479, 482, 508, 525, 547, 551, 558, 592, 592, 609, 628, 643, 657], "ζ = 1/2": [60, 60, 64, 64, 77, 77, 82, 82, 89, 89, 92, 92, 96, 96, 112, 112, 122, 122, 135, 135, 138, 138, 155, 155, 164, 164, 172, 172, 186, 186, 190, 190, 197, 197, 217, 217, 225, 225, 232, 232, 242, 242, 250, 250, 263, 263, 270, 270, 275, 275, 286, 286, 296, 296, 311, 311, 327, 327, 338, 338, 346, 346, 378, 378, 400, 400, 413, 413, 436, 436, 492, 492, 506, 506, 535, 535, 544, 544, 592, 592, 617, 617, 651, 651]}, "(0, 0, ζ)": {"ζ = 0": [0, 0, 0, 66, 69, 79, 82, 88, 88, 90, 91, 93, 105, 106, 109, 115, 122, 123, 129, 140, 144, 145, 151, 157, 158, 167, 167, 168, 177, 178, 192, 194, 201, 206, 209, 209, 214, 216, 223, 233, 239, 241, 247, 250, 259, 267, 267, 272, 275, 285, 286, 294, 295, 307, 307, 310, 313, 338, 344, 349, 351, 353, 386, 388, 390, 398, 412, 417, 430, 442, 452, 466, 487, 487, 505, 537, 559, 560, 562, 592, 634, 638, 645, 660], "ζ = 1/4*": [28, 34, 54, 65, 71, 78, 79, 82, 86, 94, 95, 96, 102, 104, 111, 118, 120, 122, 123, 127, 137, 141, 143, 160, 164, 167, 167, 171, 177, 187, 188, 204, 208, 208, 213, 213, 215, 221, 222, 229, 235, 240, 245, 245, 253, 262, 262, 269, 275, 279, 284, 292, 297, 308, 309, 315, 316, 336, 341, 342, 358, 360, 380, 387, 394, 398, 409, 425, 426, 441, 453, 464, 489, 489, 510, 541, 557, 560, 562, 569, 639, 644, 647, 660], "ζ = 1/2": [53, 53, 57, 57, 79, 79, 82, 82, 90, 90, 101, 101, 105, 105, 109, 109, 116, 116, 123, 123, 134, 134, 144, 144, 167, 167, 173, 173, 183, 183, 200, 200, 212, 212, 220, 220, 221, 221, 226, 226, 238, 238, 239, 239, 252, 252, 258, 258, 275, 275, 285, 285, 304, 304, 316, 316, 326, 326, 340, 340, 367, 367, 377, 377, 398, 398, 414, 414, 435, 435, 458, 458, 491, 491, 533, 533, 550, 550, 561, 561, 642, 642, 658, 658]}}, "density_of_states": {"bin_width_cm-1": 40, "percent_of_modes": [0, 8, 12, 9, 8, 12, 10, 7, 7, 4, 4, 3, 3, 4, 2, 2, 3]}, "mean_frequency_cm-1": 275, "mean_frequency_by_element_cm-1": {"Ba": 102, "Y": 189, "In": 181, "O": 363}, "debye_temperature_of_the_mean_frequency_K": 527, "widest_gap_cm-1": 12, "branch_groups": [{"branches": 80, "range_cm-1": [0, 593], "kinetic_energy_percent": {"O": 55, "Ba": 15, "In": 15, "Y": 15}}, {"branches": 4, "range_cm-1": [605, 661], "kinetic_energy_percent": {"O": 96}}], "zero_point_energy_meV_per_atom": 51.1, "vibrational_free_energy_meV_per_atom": {"50 K": 51, "100 K": 48, "200 K": 36, "298 K": 14, "600 K": -91, "1000 K": -288}, "vibrational_entropy_J_per_K_mol_atoms": {"50 K": 2.2, "100 K": 7.2, "200 K": 17.2, "298 K": 25.0, "600 K": 40.8, "1000 K": 53.2}, "isochoric_heat_capacity_J_per_K_mol_atoms": {"50 K": 4.5, "100 K": 10.7, "200 K": 17.9, "298 K": 21.0, "600 K": 23.8, "1000 K": 24.5}, "isochoric_specific_heat_at_298_K_J_per_g_K": 0.363, "mean_on_site_force_constant_N_per_m": {"Ba": 105, "Y": 230, "In": 281, "O": 145}, "rms_displacement_along_one_axis_at_298_K_Å": {"Ba": 0.089, "Y": 0.07, "In": 0.067, "O": 0.093}, "rms_displacement_along_one_axis_at_0_K_Å": {"Ba": 0.038, "Y": 0.036, "In": 0.032, "O": 0.06}, "rms_displacement_by_axis_at_298_K_Å": {"Ba": {"a": 0.09, "b": 0.083, "c": 0.091}, "Y": {"a": 0.067, "b": 0.067, "c": 0.078}, "In": {"a": 0.068, "b": 0.07, "c": 0.061}, "O": {"a": 0.092, "b": 0.091, "c": 0.093}}}, "ground_state": {"method": "r²SCAN", "program": "dft", "energy_above_hull_meV_per_atom": 0, "magnetic_order": "none"}, "notes_on_the_results": {"notes": ["The optical frequencies at Γ are without the shift of the longitudinal modes, which takes none above the highest.", "The zone's boundary is listed only where a wave doubles the cell. The softest mode there has 49% of its kinetic energy on Ba, 40% on In and 12% on O, and moves the atoms mostly along b."]}, "run_times": {"this_property": ["r²SCAN single point, 190 runs: from 12 s (28 atoms, 64 k-points) to 1.8 min (56 atoms, 32 k-points) on 16 vCPUs, summing to 3.0 h.", "r²SCAN DFPT permittivity and Born charges with their ground state (28 atoms, 24 k-points, further k-points of its own for the field's response): 46 s on 16 vCPUs (Intel Xeon).", "phonopy, phonon spectrum and thermal properties from given force constants (28 atoms): 7 s on 4 vCPUs (AMD EPYC).", "phonopy, phonon density of states from given force constants (28 atoms): 3 s on 4 vCPUs (AMD EPYC).", "phonopy, phonon dispersion from given force constants (28 atoms): 1 s on 4 vCPUs (AMD EPYC).", "Together these used 48 vCPU-hours."]}}